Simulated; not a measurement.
{"property": "nucleation of a metal on a surface: a small cluster", "metal": "Ni", "atoms": 2, "substrate": "bare GaAs(110)", "series": ["Ni clusters on bare GaAs(110), by the number of atoms", "Clusters of 2 atoms on bare GaAs(110), by the metal", "Clusters of 2 Ni atoms, by the substrate"], "slab": "The slab was cut from the bulk crystal, with 5 atomic layers and a bare, relaxed back. The lowest 2 are held. Its cell has 60 atoms.", "method": "Plane-wave PAW DFT, with a dipole correction, a 2×2 k-mesh shifted off Γ and 0.03 eV of Gaussian smearing, from which the energies are extrapolated to none. r²SCAN+rVV10 (cutoff 510 eV) chose the structures. PBEsol (420 eV) and rev-vdW-DF2 (420 eV) relaxed those again wherever they give a value, with no wider search. All are on r²SCAN+rVV10's lattice. HSE06+D3(BJ) (420 eV) gives single points on r²SCAN+rVV10's structures. In the DFT code each final energy had a search for lower electronic states with collinear spins, which doesn't try every magnetic order. There is no spin–orbit, zero-point or thermal term, and no vibrations were calculated. The free atom is in each method's lowest state, which needn't be the real atom's.", "search": "The learned potentials PET-MAD-S v1.6.0 and PET-OMat-S v1.0.0 (with D3) and a third one relaxed 430 random, grown and altered starts, and any that split or came within 4.3 Å of its periodic image was dropped. r²SCAN+rVV10 at 450 eV on a 1×1 k-mesh shifted off Γ began to relax 8 of their low structures, and went on with 3, of which 2 had the full settings. A potential also chose some of the relaxations' steps, but every structure here ends on DFT's own forces (at most 0.06 eV/Å, or 0.08 in the other relaxed methods).", "definitions": "On the learned potentials most of this metal's clusters break bonds of this surface, so flat and heaped ones aren't compared. The energies are of the lowest structure that was met by relaxing clusters onto the surface, and include any reaction, so the binding against free atoms is only a lower bound. A positive binding is a gain.", "known_errors": "This method missed our own marks against measurements. In r²SCAN+rVV10, dimers' binding on metals had a median error of 47% (0.09 eV; always guessing the measured median gives 34%), too strong in 6 of 14, with the right sign in 10 of 11 changes over 0.1 eV. Lone atoms' binding, nearly all on metals, had a median error of 26% (0.53 eV; always guessing the measured median gives 15%), too strong in 21 of 26, with the right sign in 48 of 62 changes over 0.1 eV. Whether the flat cluster of six is the lower gave the observed wetting in 50 of 59 pairs, and wrongly said 'wets' in 9 and 'does not wet' in 0, while guessing that metals alone are wetted gets 50. No nitride, silica or passivated face was among these. A search of twice the effort from another seed, on 5 random pairs of this sort, ended over 0.1 eV lower for 3 of 10 structures and as much higher for 1 (by at most 0.6 eV, or 4% of that one's binding against free atoms).", "doubts": ["Some of these results are doubtful; see the notes after them."], "energies_eV": {"binding per atom, against lone adatoms": {"r²SCAN+rVV10": 0.01, "PBEsol": 0.01, "rev-vdW-DF2": 0.02, "HSE06+D3(BJ)": -0.04}, "energy per atom over the bulk metal": {"r²SCAN+rVV10": 1.12, "PBEsol": 0.83, "rev-vdW-DF2": 0.95}, "binding per atom, against free atoms": {"r²SCAN+rVV10": 3.73, "PBEsol": 4.62, "rev-vdW-DF2": 3.92, "HSE06+D3(BJ)": 2.88}}, "agreement_on_the_sign": {"binding per atom, against lone adatoms": "too close to tell, as a value is within 0.04 eV of zero"}, "structures_in_r²SCAN+rVV10": {"surface_cell_ang": [[11.98, 0.0], [0.0, 11.3]], "lowest": {"shape": "a line", "raised_atoms": 0, "distances_between_neighbours_ang": [2.94], "each_atom's_nearest_in_the_slab_ang": ["Ga 2.37, Ga 2.39, As 2.43, As 2.50, Ga 2.54, As 2.55", "As 2.28, Ga 2.31, As 2.39, Ga 2.44, Ga 2.45, As 2.54"], "heights_over_the_clean_slab's_highest_atom_but_H_ang": [-1.02, -0.86], "largest_move_of_a_slab_atom_but_H_ang": 0.25, "bader_charge_e": -0.09, "atoms'_Hirshfeld_moments_muB": [0.0, 0.0], "moment_of_the_cell_muB": 0.0, "highest_filled_and_lowest_empty_level_on_the_mesh_from_the_vacuum_eV": [-4.92, -3.96], "binding_within_the_cluster_lifted_off_and_frozen_eV": 1.15, "binding_of_that_frozen_cluster_to_the_slab_eV": 6.3, "distance_to_its_periodic_image_ang": 9.1, "atoms_from_its_middle_ang": ["Ni 0.88 1.17 -0.08", "Ni -0.88 -1.17 0.08"], "nearest_slab_atoms_ang": ["As -1.12 0.60 -1.34", "Ga 1.01 -1.09 -1.23", "Ga -1.13 2.29 0.44", "Ga 3.00 2.17 0.39", "As 0.91 -2.34 1.15", "Ga -1.01 -3.59 0.35", "Ga -2.98 -1.09 -1.19", "As 0.98 3.42 1.01", "As -2.93 -2.30 1.08", "As 2.97 0.39 -1.32"]}}, "states_in_HSE06+D3(BJ)": {"lowest": {"moment_of_the_cell_muB": 0.0, "highest_filled_and_lowest_empty_level_on_the_mesh_from_the_vacuum_eV": [-5.15, -3.77]}, "clean slab": {"band_edges_from_the_vacuum_on_a_2x2_mesh_through_Gamma_eV": [-5.33, -4.0]}}, "lone_adatom": {"binding_against_the_free_atom_eV": {"r²SCAN+rVV10": 3.72, "PBEsol": 4.61, "rev-vdW-DF2": 3.9, "HSE06+D3(BJ)": 2.92}, "in_r²SCAN+rVV10": {"each_atom's_nearest_in_the_slab_ang": ["Ga 2.34, Ga 2.34, As 2.45, As 2.48, As 2.48, Ga 2.56"], "heights_over_the_clean_slab's_highest_atom_but_H_ang": [-1.07], "largest_move_of_a_slab_atom_but_H_ang": 0.13, "bader_charge_e": -0.02, "atoms'_Hirshfeld_moments_muB": [0.0], "moment_of_the_cell_muB": 0.0, "highest_filled_and_lowest_empty_level_on_the_mesh_from_the_vacuum_eV": [-5.12, -3.83]}}, "free_atom's_unpaired_electrons": {"r²SCAN+rVV10": 2.0, "PBEsol": 2.0, "rev-vdW-DF2": 2.0, "HSE06+D3(BJ)": 2.0}, "bulk_metal_cohesive_energy_eV": {"r²SCAN+rVV10": 4.85, "PBEsol": 5.46, "rev-vdW-DF2": 4.88}, "clean_slab_in_r²SCAN+rVV10": {"band_edges_from_the_vacuum_on_a_2x2_mesh_through_Gamma_eV": [-5.17, -4.16]}, "notes_on_the_results": {"doubts": ["The lone adatom lies 1.1 Å below the slab's highest atom but H, and so in the surface or a hollow of it.", "An atom of the lowest cluster lies 1.0 Å below the slab's highest atom but H, and so in the surface or a hollow of it.", "On the learned potentials, bonds of the slab parted under 58% of the clusters of four that were let down on it. Such structures are many, so a lower one may well have been missed, for the lone adatom too.", "The program questioned the state or energy of the free atom in rev-vdW-DF2 (unfinished_search)."]}, "run_times": ["relaxations with a learned potential, and not DFT, 3 runs (61 to 62 atoms): 4 to 7 s each on one shared H100.", "search for a cluster's structures on the learned potential PET-MAD-S v1.6.0, 2 runs (61 to 62 atoms): 274 to 644 s each on 8 vCPUs (AMD EPYC).", "search for a cluster's structures on the learned potential PET-OMat-S v1.0.0, 2 runs (61 to 62 atoms): 182 to 520 s each on 8 vCPUs (AMD EPYC).", "r²SCAN+rVV10 points of a first look at a cluster, in the DFT code, 9 runs (61 to 62 atoms): 199 to 822 s each on 8 vCPUs (AMD EPYC, AMD EPYC 9755, Intel Xeon).", "r²SCAN+rVV10 points of a first look at a cluster (first steps chosen on PET-MAD-S v1.6.0, corrected to them), in the DFT code, 2 runs (61 to 62 atoms): 251 to 595 s each on 8 vCPUs (AMD EPYC 9755, Intel Xeon).", "r²SCAN+rVV10 points of a first look at a cluster (first steps chosen on PET-OMat-S v1.0.0, corrected to them), in the DFT code, 3 runs (61 to 62 atoms): 349 to 451 s each on 8 vCPUs (AMD EPYC 9755, Intel Xeon).", "r²SCAN+rVV10 points that relax a cluster, in the DFT code, 3 runs (61 to 62 atoms): 27 to 63 s each on 8 vCPUs (AMD EPYC, AMD EPYC 9755).", "r²SCAN+rVV10 points that relax a cluster (first steps chosen on PET-MAD-S v1.6.0, corrected to them), in the DFT code, 2 runs (61 to 62 atoms): 42 to 69 s each on 8 vCPUs (AMD EPYC, AMD EPYC 9755).", "r²SCAN+rVV10 points that relax a cluster (first steps chosen on PET-OMat-S v1.0.0, corrected to them), in the DFT code (62 atoms): 71 s on 8 vCPUs (AMD EPYC 9755).", "r²SCAN+rVV10 points that relax a cluster, with the search for lower states, in the DFT code, 2 runs (61 to 62 atoms): 428 to 704 s each on 16 vCPUs (AMD EPYC, Intel Xeon).", "r²SCAN+rVV10 points that relax a cluster, with the search for lower states (first steps chosen on PET-MAD-S v1.6.0, corrected to them), in the DFT code, 2 runs (61 to 62 atoms): 325 to 635 s each on 16 vCPUs (AMD EPYC, AMD EPYC 9755).", "PBEsol points that relax a cluster, with the search for lower states, in the DFT code, 2 runs (61 to 62 atoms): 162 to 194 s each on 16 vCPUs (AMD EPYC, Intel Xeon).", "rev-vdW-DF2 points that relax a cluster, with the search for lower states, in the DFT code, 2 runs (61 to 62 atoms): 184 to 188 s each on 16 vCPUs (AMD EPYC, Intel Xeon).", "HSE06+D3(BJ) single point of a cluster on its slab, with the search for lower states, in the DFT code, 2 runs (61 to 62 atoms): 1,288 to 1,979 s each on 32 vCPUs (AMD EPYC).", "r²SCAN+rVV10 single points of a cluster lifted off its slab, with the search for lower states, in the DFT code (2 atoms): 493 s on 8 vCPUs (AMD EPYC 9755).", "r²SCAN+rVV10 relaxation of a clean slab (60 atoms): 111 s on 16 vCPUs (AMD EPYC).", "test of whether clusters break a slab's bonds, on the learned potential PET-MAD-S v1.6.0 (64 atoms): 175 s on 4 vCPUs (Intel Xeon).", "test of whether clusters break a slab's bonds, on the learned potential PET-OMat-S v1.0.0 (64 atoms): 152 s on 4 vCPUs (AMD EPYC).", "drawing of a cluster's random starts, 5 runs (61 to 63 atoms): 3 to 4 s each on 4 vCPUs (AMD EPYC, Intel Xeon).", "PBEsol relaxation of a clean slab, 2 runs (60 atoms): 14 to 120 s each on 16 vCPUs (AMD EPYC).", "rev-vdW-DF2 relaxation of a clean slab, 2 runs (60 atoms): 21 to 249 s each on 16 vCPUs (AMD EPYC, Intel Xeon).", "r²SCAN+rVV10 single point of a clean slab, with the search for lower states, in the DFT code (60 atoms): 302 s on 16 vCPUs (Intel Xeon Platinum 8488C).", "r²SCAN+rVV10 states of a free atom in the DFT code (1 atoms): 150 s on 8 vCPUs (AMD EPYC).", "r²SCAN+rVV10 relaxation of a bulk metal in the DFT code (1 atoms): 9 s on 8 vCPUs (AMD EPYC).", "r²SCAN+rVV10 single point of a clean slab, for its band edges, in the DFT code (60 atoms): 9 s on one H200.", "PBEsol single point of a clean slab, with the search for lower states, in the DFT code (60 atoms): 54 s on 16 vCPUs (AMD EPYC).", "PBEsol states of a free atom in the DFT code (1 atoms): 58 s on 8 vCPUs (AMD EPYC).", "PBEsol relaxation of a bulk metal in the DFT code (1 atoms): 9 s on 8 vCPUs (AMD EPYC).", "rev-vdW-DF2 single point of a clean slab, with the search for lower states, in the DFT code (60 atoms): 70 s on 16 vCPUs (AMD EPYC).", "rev-vdW-DF2 states of a free atom in the DFT code (1 atoms): 288 s on 8 vCPUs (AMD EPYC).", "rev-vdW-DF2 relaxation of a bulk metal in the DFT code (1 atoms): 9 s on 8 vCPUs (AMD EPYC).", "HSE06+D3(BJ) single point of a clean slab, with the search for lower states, in the DFT code (60 atoms): 43 s on one H200.", "HSE06+D3(BJ) states of a free atom in the DFT code (1 atoms): 130 s on 8 vCPUs (AMD EPYC).", "HSE06+D3(BJ) single point of a clean slab, for its band edges, in the DFT code (60 atoms): 15 s on one H200."]}